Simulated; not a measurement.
{"material": "F-43m AlSb(110) on R-3m RbHoS₂(10-14)", "family": "junctions of semiconductors and insulators", "design": {"substrate": "RbHoS2", "film": "AlSb", "fit": 1}, "method": "One abrupt interface between two stoichiometric slabs in vacuum, at 0 K, with the film strained to the substrate. Indices are on the axes of each space group's standard setting. Each crystal was relaxed beforehand in r²SCAN+rVV10 in VASP. The learned potential PET-MAD ranked its faces and endings, and with D3 chose the arrangement, and but for magnetic metals and some other magnets set the film's thinning and inner displacements and each slab's far face, which DFT holds as they are. r²SCAN+rVV10 in our DFT code (PAW, 480 eV, dipole correction) relaxed up to 6 Å on each side of the interface, and the same atoms of each slab alone, for up to three pairs of endings. The values are those of the pair with the highest work of separation less the cost of its two cuts, which is the potential's less what the bare slabs gain in DFT. Band edges are those of the unstrained bulk crystals in HSE06, plus any spin–orbit shift from r²SCAN in VASP, lined up by the atoms' potentials in each slab's middle, and followed to the interface along any field there.", "check_against_measurements": {"summary": "The valence offsets were compared with published measurements on 103 pairs, whatever face was measured, and the conduction offsets on 40, many of them derived from measured gaps. They were 0.91 and 0.93 eV off (root mean square). Half of the valence offsets were within 0.38 eV, but 19 missed by over 1 eV, and the worst by 3.9 eV. Sorted afterwards, those with a face that is said to be made neutral by a partly filled plane, or with a warning of a field, did no better than predicting no change, and those with a gap of over 6 eV were about 1.2 eV off. The work and the dipole are unchecked. About a fifth of the library was added after this comparison: most of its magnets, ordered alloys and semimetals, every crystal of over 24 atoms, and those with Pr, Nd or a noble gas.", "properties": {"valence offset": {"bar": "missed, with a mean error in a change of 0.92 eV, against a bar of 0.35 and 1.76 for predicting no change", "least_change_taken_as_resolved": "0.95 eV"}, "conduction offset": {"bar": "missed, with a mean error in a change of 0.70 eV, against a bar of 0.35 and 1.42 for predicting no change", "least_change_taken_as_resolved": "0.95 eV"}}}, "known_limit": "Where our DFT code holds a lanthanide's 4f shell in the core, it uses pslibrary's PAW files with an added f projector. That projector was set by agreement with VASP, so a repeat in VASP isn't wholly independent. Our DFT code often warns that a k-mesh, which is shifted off Γ, lacks the crystal's symmetry. For 107 bulk crystals with that warning, the HSE06 gaps were within 0.1 eV of VASP's. Its effect on the slabs is untested.", "warnings": ["The 4f electrons of Ho are held in the core, as for a trivalent atom, by pslibrary's PAW files with an added f projector that was set by agreement with VASP.", "Nothing tests how far the two crystals would react in time, or whether this interface could be grown. Other faces, endings or oxygen contents can give very different values."], "substrate": {"formula": "RbHoS2", "space_group": "R-3m", "lattice_lengths_A": [4.022, 4.022, 22.815], "face": "(10-14)", "cells_in_the_ending": 1, "outer_planes_before_relaxing": "RbHoS, S at 0.5 Å, RbHoS at 3.1 Å", "on_the_relaxed_bare_face": "each element's outermost atom lies at a depth of 0.0 Å for Rb, 0.1 Å for S and 0.5 Å for Ho", "hse06_gap_eV": 3.16, "r2scan_rvv10_gap_without_spin_orbit_coupling_eV": 2.62, "spin_orbit_coupling_included": true, "bare_ionisation_energy_eV": 5.15, "bare_electron_affinity_eV": 2.0}, "film": {"formula": "AlSb", "space_group": "F-43m", "lattice_lengths_A": [6.165, 6.165, 6.165], "face": "(110)", "cells_in_the_ending": 1, "outer_planes_before_relaxing": "AlSb, AlSb at 2.2 Å", "on_the_relaxed_bare_face": "each element's outermost atom lies at a depth of 0.0 Å for Sb and 0.8 Å for Al", "note": "The lattice lengths are the unstrained crystal's, and the bare levels the strained film's.", "hse06_gap_eV": 1.55, "r2scan_rvv10_gap_without_spin_orbit_coupling_eV": 1.45, "spin_orbit_coupling_included": true, "bare_ionisation_energy_eV": 5.08, "bare_electron_affinity_eV": 3.53}, "fit": "4 cells of AlSb(110) on 3 of RbHoS₂(10-14), with [1-10] along [20-2-1], in 107.5 Å² and 172 atoms; the film is strained by +2.2% and −2.1% in the plane and +0.5% along its normal", "values": {"valence_offset_eV": 1.6, "conduction_offset_eV": -0.0, "work_of_separation_J_per_m2": 0.5, "shortest_distance_across_A": 2.36, "interface_dipole_eV": 1.53, "alignment": "between types I and II, as the two conduction edges are nearly level"}, "standard_errors": {}, "definitions": {"valence_offset_eV": "The film's valence edge less the substrate's.", "conduction_offset_eV": "The film's conduction edge less the substrate's.", "work_of_separation_J_per_m2": "The energy to part the interface into two relaxed slabs, with the film still strained.", "shortest_distance_across_A": "The shortest distance between an atom of the substrate and one of the film.", "interface_dipole_eV": "How far joining raises the film's levels against the substrate's, from where a common vacuum level puts them."}, "search": ["the learned potential PET-MAD, with D3's dispersion, relaxed 32 placings, and has a work of separation of 0.51 J/m² for this one", "RbHoS₂ ends, before relaxing and in one cell of its face, in RbHoS, S at 0.5 Å, RbHoS at 3.1 Å", "AlSb ends, before relaxing and in one cell of its face, in AlSb, AlSb at 2.2 Å", "the potential has no spin, and was given Y in place of Ho"], "other_endings": [], "bonding": "shortest distance across 2.36 Å (Al–S, the film's atom first); contacts within 1.17 times their covalent radii and 0.7 Å of both atoms' shortest: Al–S 1.9 per nm² at 2.36–2.37 Å, Sb–Ho 1.9 per nm² at 3.16–3.18 Å, Sb–Rb 2.8 per nm² at 3.34–3.77 Å", "structure": {"cell_A": [[0.0, 8.911, 0.0], [-12.067, 0.0, 0.0], [0.0, 0.0, 57.6]], "symbols": "S Rb Ho S S Rb Ho S S Rb Ho S S Rb Ho S S Rb Ho S S Rb Ho S S Rb Ho S S Rb Ho S S Rb Ho S S Rb Ho S S Rb Ho S S Rb Ho S S Rb Ho S S Rb Ho S S Rb Ho S S Rb Ho S S Rb Ho S S Rb Ho S S Rb Ho S S Rb Ho S S Rb Ho S Al Sb Al Sb Al Sb Al Sb Al Sb Al Sb Al Sb Al Sb Al Sb Al Sb Al Sb Al Sb Al Sb Al Sb Al Sb Al Sb Al Sb Al Sb Al Sb Al Sb Al Sb Al Sb Al Sb Al Sb Al Sb Al Sb Al Sb Al Sb Al Sb Al Sb Al Sb Al Sb Al Sb Al Sb Al Sb Al Sb Al Sb Al Sb Al Sb Al Sb Al Sb Al Sb Al Sb Al Sb", "substrate_atoms": 84, "positions_from_the_learned_potential_A": [[-6.03, 0.57, 7.12], [-4.02, 6.81, 7.08], [-4.02, 2.3, 7.56], [-6.03, 4.21, 7.55], [-4.02, 2.39, 10.2], [-6.03, 8.68, 10.3], [-6.03, 4.3, 10.31], [-4.02, 6.14, 10.52], [-6.03, 4.25, 13.1], [-4.02, 1.65, 13.32], [-4.02, 6.1, 13.32], [-6.03, 7.96, 13.55], [-4.02, 6.06, 16.07], [-6.03, 3.46, 16.3], [-6.03, 7.92, 16.3], [-4.02, 0.86, 16.52], [-6.03, 7.88, 19.04], [-4.02, 5.28, 19.27], [-4.02, 0.82, 19.27], [-6.03, 2.68, 19.5], [-4.05, 0.77, 22.02], [-6.01, 7.1, 22.29], [-6.04, 2.66, 22.28], [-4.04, 4.51, 22.48], [-6.01, 2.59, 25.04], [-7.95, 8.9, 25.23], [-3.88, 4.39, 25.23], [-5.91, 6.15, 26.18], [-2.01, 0.57, 7.12], [-12.06, 6.81, 7.08], [-0.0, 2.3, 7.56], [-2.01, 4.21, 7.55], [-12.07, 2.39, 10.2], [-2.01, 8.68, 10.3], [-2.01, 4.3, 10.31], [-0.0, 6.14, 10.52], [-2.01, 4.25, 13.1], [-0.0, 1.65, 13.32], [-0.0, 6.1, 13.32], [-2.01, 7.96, 13.55], [-0.0, 6.06, 16.07], [-2.01, 3.46, 16.3], [-2.01, 7.92, 16.3], [-0.0, 0.86, 16.52], [-2.01, 7.88, 19.04], [-0.0, 5.28, 19.27], [-0.0, 0.82, 19.27], [-2.01, 2.68, 19.5], [-12.06, 0.77, 22.03], [-1.97, 7.1, 22.2], [-2.01, 2.59, 22.23], [-12.04, 4.5, 22.42], [-1.97, 2.5, 24.93], [-4.04, 8.88, 25.14], [-0.1, 4.41, 25.06], [-1.98, 6.25, 25.25], [-10.05, 0.57, 7.12], [-8.04, 6.81, 7.08], [-8.05, 2.3, 7.56], [-10.06, 4.21, 7.55], [-8.04, 2.39, 10.2], [-10.05, 8.68, 10.3], [-10.06, 4.3, 10.31], [-8.05, 6.14, 10.52], [-10.06, 4.25, 13.1], [-8.04, 1.65, 13.32], [-8.04, 6.1, 13.32], [-10.06, 7.96, 13.55], [-8.04, 6.06, 16.07], [-10.06, 3.46, 16.3], [-10.06, 7.92, 16.3], [-8.04, 0.86, 16.52], [-10.06, 7.88, 19.04], [-8.04, 5.28, 19.27], [-8.04, 0.82, 19.27], [-10.06, 2.68, 19.5], [-8.03, 0.77, 22.05], [-10.12, 7.15, 22.42], [-10.05, 2.61, 22.28], [-8.05, 4.57, 22.65], [-10.1, 2.56, 25.02], [-0.13, 0.03, 26.1], [-8.05, 4.29, 25.39], [-10.23, 6.2, 25.86], [-4.14, 6.29, 49.74], [-2.92, 8.52, 50.52], [-1.62, 8.52, 48.19], [-0.12, 6.29, 48.05], [-4.6, 6.28, 45.88], [-3.1, 8.51, 45.92], [-1.6, 8.5, 43.71], [-0.11, 6.27, 43.71], [-4.61, 6.27, 41.52], [-3.12, 8.5, 41.52], [-1.6, 8.5, 39.33], [-0.11, 6.27, 39.33], [-4.61, 6.27, 37.14], [-3.12, 8.5, 37.14], [-1.6, 8.5, 34.95], [-0.11, 6.27, 34.95], [-4.59, 6.28, 32.76], [-3.07, 8.48, 32.76], [-1.64, 8.41, 30.5], [-12.07, 6.28, 30.3], [-4.79, 6.28, 28.25], [-3.14, 8.47, 28.34], [-10.17, 6.29, 49.74], [-8.95, 8.52, 50.52], [-7.66, 8.52, 48.19], [-6.16, 6.29, 48.05], [-10.63, 6.28, 45.88], [-9.13, 8.51, 45.92], [-7.63, 8.5, 43.71], [-6.14, 6.27, 43.71], [-10.65, 6.27, 41.52], [-9.16, 8.5, 41.52], [-7.63, 8.5, 39.33], [-6.14, 6.27, 39.33], [-10.65, 6.27, 37.14], [-9.16, 8.5, 37.14], [-7.63, 8.5, 34.95], [-6.14, 6.27, 34.95], [-10.73, 6.27, 32.67], [-9.24, 8.5, 32.83], [-7.64, 8.49, 30.73], [-6.13, 6.31, 30.59], [-10.16, 6.26, 28.22], [-8.9, 8.6, 28.45], [-4.14, 1.83, 49.74], [-2.92, 4.06, 50.52], [-1.62, 4.06, 48.19], [-0.12, 1.83, 48.05], [-4.6, 1.83, 45.88], [-3.1, 4.06, 45.92], [-1.6, 4.05, 43.71], [-0.11, 1.82, 43.71], [-4.61, 1.82, 41.52], [-3.12, 4.05, 41.52], [-1.6, 4.05, 39.33], [-0.11, 1.82, 39.33], [-4.61, 1.82, 37.14], [-3.12, 4.05, 37.14], [-1.6, 4.05, 34.95], [-0.11, 1.82, 34.95], [-4.52, 1.82, 32.83], [-3.07, 4.08, 32.73], [-1.63, 4.16, 30.45], [-0.26, 1.83, 30.57], [-4.31, 1.81, 29.01], [-3.19, 4.08, 28.29], [-10.17, 1.83, 49.74], [-8.95, 4.06, 50.52], [-7.66, 4.06, 48.19], [-6.16, 1.83, 48.05], [-10.63, 1.83, 45.88], [-9.13, 4.06, 45.92], [-7.63, 4.05, 43.71], [-6.14, 1.82, 43.71], [-10.65, 1.82, 41.52], [-9.16, 4.05, 41.52], [-7.63, 4.05, 39.33], [-6.14, 1.82, 39.33], [-10.65, 1.82, 37.14], [-9.16, 4.05, 37.14], [-7.63, 4.05, 34.95], [-6.14, 1.82, 34.95], [-10.71, 1.83, 32.74], [-9.22, 4.06, 32.81], [-7.57, 4.1, 30.73], [-6.2, 1.83, 30.79], [-10.19, 1.84, 29.09], [-8.83, 3.96, 28.44]], "relaxed_positions_A": [[-6.03, 0.57, 7.12], [-4.02, 6.81, 7.08], [-4.02, 2.3, 7.56], [-6.03, 4.21, 7.55], [-4.02, 2.39, 10.2], [-6.03, 8.68, 10.3], [-6.03, 4.3, 10.31], [-4.02, 6.14, 10.52], [-6.03, 4.25, 13.1], [-4.02, 1.65, 13.32], [-4.02, 6.1, 13.32], [-6.03, 7.96, 13.55], [-4.02, 6.06, 16.07], [-6.03, 3.46, 16.3], [-6.03, 7.92, 16.3], [-4.02, 0.86, 16.52], [-6.03, 7.88, 19.04], [-4.02, 5.28, 19.27], [-4.02, 0.82, 19.27], [-6.03, 2.68, 19.5], [-4.05, 0.79, 22.0], [-6.01, 7.11, 22.28], [-6.03, 2.66, 22.27], [-4.03, 4.5, 22.47], [-6.0, 2.6, 25.01], [-7.94, 8.9, 25.21], [-3.87, 4.39, 25.19], [-5.9, 6.11, 26.17], [-2.01, 0.57, 7.12], [-12.06, 6.81, 7.08], [-0.0, 2.3, 7.56], [-2.01, 4.21, 7.55], [-12.07, 2.39, 10.2], [-2.01, 8.68, 10.3], [-2.01, 4.3, 10.31], [-0.0, 6.14, 10.52], [-2.01, 4.25, 13.1], [0.0, 1.65, 13.32], [0.0, 6.1, 13.32], [-2.01, 7.96, 13.55], [0.0, 6.06, 16.07], [-2.01, 3.46, 16.3], [-2.01, 7.92, 16.3], [0.0, 0.86, 16.52], [-2.01, 7.88, 19.04], [0.0, 5.28, 19.27], [0.0, 0.82, 19.27], [-2.01, 2.68, 19.5], [-12.06, 0.79, 22.01], [-1.98, 7.11, 22.21], [-2.01, 2.6, 22.21], [-12.04, 4.49, 22.41], [-1.97, 2.51, 24.89], [-4.04, 8.88, 25.12], [-0.1, 4.41, 25.02], [-1.98, 6.23, 25.24], [-10.05, 0.57, 7.12], [-8.04, 6.81, 7.08], [-8.05, 2.3, 7.56], [-10.06, 4.21, 7.55], [-8.04, 2.39, 10.2], [-10.05, 8.68, 10.3], [-10.06, 4.3, 10.31], [-8.05, 6.14, 10.52], [-10.06, 4.25, 13.1], [-8.04, 1.65, 13.32], [-8.04, 6.1, 13.32], [-10.06, 7.96, 13.55], [-8.04, 6.06, 16.07], [-10.06, 3.46, 16.3], [-10.06, 7.92, 16.3], [-8.04, 0.86, 16.52], [-10.06, 7.88, 19.04], [-8.04, 5.28, 19.27], [-8.04, 0.82, 19.27], [-10.06, 2.68, 19.5], [-8.03, 0.79, 22.02], [-10.12, 7.16, 22.42], [-10.05, 2.61, 22.27], [-8.05, 4.55, 22.63], [-10.09, 2.57, 24.99], [-0.13, 0.02, 26.07], [-8.05, 4.29, 25.36], [-10.22, 6.18, 25.84], [-4.15, 6.29, 49.74], [-2.93, 8.52, 50.52], [-1.63, 8.52, 48.18], [-0.13, 6.29, 48.05], [-4.61, 6.29, 45.88], [-3.11, 8.51, 45.92], [-1.61, 8.51, 43.71], [-0.12, 6.28, 43.71], [-4.62, 6.28, 41.52], [-3.13, 8.51, 41.52], [-1.61, 8.51, 39.33], [-0.12, 6.28, 39.33], [-4.62, 6.28, 37.14], [-3.13, 8.51, 37.14], [-1.61, 8.51, 34.95], [-0.12, 6.28, 34.95], [-4.61, 6.28, 32.76], [-3.08, 8.47, 32.76], [-1.65, 8.41, 30.5], [-12.08, 6.27, 30.29], [-4.78, 6.26, 28.24], [-3.13, 8.45, 28.31], [-10.18, 6.29, 49.74], [-8.96, 8.52, 50.52], [-7.67, 8.52, 48.18], [-6.17, 6.29, 48.05], [-10.64, 6.29, 45.88], [-9.14, 8.51, 45.92], [-7.64, 8.51, 43.71], [-6.15, 6.28, 43.71], [-10.66, 6.28, 41.52], [-9.17, 8.51, 41.52], [-7.64, 8.51, 39.33], [-6.15, 6.28, 39.33], [-10.66, 6.28, 37.14], [-9.17, 8.51, 37.14], [-7.64, 8.51, 34.95], [-6.15, 6.28, 34.95], [-10.74, 6.27, 32.67], [-9.24, 8.49, 32.82], [-7.65, 8.49, 30.72], [-6.13, 6.3, 30.57], [-10.18, 6.23, 28.21], [-8.9, 8.56, 28.41], [-4.15, 1.84, 49.74], [-2.93, 4.06, 50.52], [-1.63, 4.07, 48.18], [-0.13, 1.84, 48.05], [-4.61, 1.83, 45.88], [-3.11, 4.06, 45.92], [-1.61, 4.05, 43.71], [-0.12, 1.82, 43.71], [-4.62, 1.82, 41.52], [-3.13, 4.05, 41.52], [-1.61, 4.05, 39.33], [-0.12, 1.82, 39.33], [-4.62, 1.82, 37.14], [-3.13, 4.05, 37.14], [-1.61, 4.05, 34.95], [-0.12, 1.82, 34.95], [-4.53, 1.82, 32.83], [-3.08, 4.08, 32.73], [-1.64, 4.14, 30.45], [-0.25, 1.82, 30.56], [-4.31, 1.79, 28.97], [-3.17, 4.06, 28.27], [-10.18, 1.84, 49.74], [-8.96, 4.06, 50.52], [-7.67, 4.07, 48.18], [-6.17, 1.84, 48.05], [-10.64, 1.83, 45.88], [-9.14, 4.06, 45.92], [-7.64, 4.05, 43.71], [-6.15, 1.82, 43.71], [-10.66, 1.82, 41.52], [-9.17, 4.05, 41.52], [-7.64, 4.05, 39.33], [-6.15, 1.82, 39.33], [-10.66, 1.82, 37.14], [-9.17, 4.05, 37.14], [-7.64, 4.05, 34.95], [-6.15, 1.82, 34.95], [-10.71, 1.82, 32.75], [-9.22, 4.06, 32.79], [-7.59, 4.09, 30.71], [-6.2, 1.81, 30.77], [-10.2, 1.81, 29.03], [-8.83, 3.94, 28.4]], "largest_force_eV_per_A": 0.034}, "run_times": ["structure search with the learned potential PET-MAD and D3 (172 atoms): 333 s on 16 vCPUs (AMD EPYC).", "r²SCAN+rVV10 potentials and edges of a bulk crystal in our DFT code, 2 runs (2 to 4 atoms): 5 to 8 s each on 16 vCPUs (AMD EPYC).", "HSE06 band edges of a bulk crystal in our DFT code (4 atoms): 28 s on 16 vCPUs (Intel Xeon).", "HSE06 band edges of a bulk crystal in our DFT code (2 atoms): 15 s on 16 vCPUs (AMD EPYC).", "r²SCAN+rVV10 relaxation of a slab in our DFT code, 3 runs (84 to 172 atoms): 67 to 399 s each on 16 vCPUs (AMD EPYC, Intel Xeon).", "r²SCAN+rVV10 single point of a slab in our DFT code, 3 runs (84 to 172 atoms): 55 to 401 s each on 16 vCPUs (AMD EPYC, Intel Xeon)."]}